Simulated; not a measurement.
{"property": "local vibrational modes of a defect", "host": "diamond", "formula": "C", "defect": "N on a site of C", "symbol": "N_C", "charge": "0", "space_group_of_the_host": "Fd-3m", "series": ["Local modes of an atom on a site of C in diamond", "Local modes of N_C in diamond, by charge", "Local modes of N_C(0) across hosts"], "method": "Every value is calculated by DFT, and not measured, in the plane-wave PAW program VASP 6.6.1, and is in the meta-GGA r²SCAN unless it's under another method's name. The cell has 96 sites, on the lattice of r²SCAN in our DFT code, with one mean-value k-point, a cutoff of 500 eV and the PAW files C_GW_new and N_GW_new. Each run began with a rough one in PBEsol. The form and spin that it starts from were the lowest at this charge in HSE06, in a search of many sites, shapes and spins in our DFT code, on an earlier build, in which this charge is stable for some Fermi levels. That leaves out states whose carrier spreads into the host's bands. Such a search misses a lower form in about 4% of cases. r²SCAN relaxed that start, and moved the light atom (N#1) by ±0.02 Å along three axes. The other force constants began as the perfect supercell's in r²SCAN, with guessed springs for new bonds. Those that a local mode needs were then calculated, by further moves along it, until at least 95% of it lay along calculated moves. That analysis is by our own code. To compare methods, the screened hybrid HSE06 and the GGAs PBEsol and RPBE were each set to relax the defect in that cell, and to move one light atom there along its stiffest axis. All keep that one lattice. Each method's own would change its values. There is no dispersion term, spin–orbit coupling, temperature or zero-point expansion of the lattice.", "lab_check": "For modes of heavier atoms, r²SCAN passed a check against 45 measured lines in semiconductors, with none in an oxide. It found no mode for one. Its harmonic values of the rest were 2.0% off on average and 9% at worst, and its changes between defects in one host were 8% off, with the right sign in 269 of the 270 that were over 3%. HSE06 was about 2% off, and PBEsol and RPBE 3 to 4% too low. Over both H and heavier atoms, 45 isotope shifts were 4.6% off. Most of the measured lines were read in abstracts, reviews and tables, and no mode in a gap of the host's bands was among them.", "known_error": "In 95 defects in oxides, nitrides and other crystals with wide gaps, a cell of about twice this size changed local modes by 0.5% on average and 2.6% at most, but for one that relaxed otherwise. A 2×2×2 k-mesh changed those of about 120 defects by 0.2% on average and 3% at most. Harder PAW files at 950 eV changed 115 defects' modes by 0.5% on average and 7% at most. Moving every atom changed three defects' by at most 0.2%. A mode near a band's edge can count as local in one cell and not in another, and one can be missed if it's weakly localised, above all in a gap, or if it lies mostly on a displaced neighbour. Under 1,000 cm⁻¹ HSE06's values, which come from its forces, are now and then rough. ", "definitions": "A local mode here lies outside the perfect crystal's phonon bands (over 1% above their top, or in a gap and 2.5% clear of them), and has at least 30% of its kinetic energy on the light atoms and their neighbours. The defect's other atoms may have modes of their own, which are given apart, and only where they were calculated and lie over 2% above the bands. The point group is that of the atoms within about 3 Å of the defect, to 0.05 Å. Modes that it makes degenerate are given as one, at their mean, since the cell's shape and its k-points can split them, and can lower the point group too. Wavenumbers are harmonic unless they're called anharmonic, and are for each element's commonest isotope. Whether a mode shows in infrared absorption or Raman scattering isn't calculated. A light atom's force constants and own wavenumbers are with every other atom held, along its three principal axes, and aren't lines of a spectrum. Its quartiles are those of the wavenumbers among which its kinetic energy along that axis is shared once all atoms move. Inside the host's bands these are rough, since they rest mostly on the perfect crystal's force constants, and are no sharp lines. A small v is a vacancy.", "structure_in_r²SCAN": {"shape": "One N lies on a 4-fold site of C, with 3 C at 1.47 to 1.48 Å.", "point_group": "C3v", "atoms_Å": {"N#1": "0.000 0.000 0.000", "C#2": "0.972 -0.778 -0.780", "C#3": "-0.782 -0.777 0.979", "C#4": "-0.781 0.981 -0.778", "C#5": "1.169 1.176 1.170"}, "largest_force_left_eV/Å": 0.003}, "electrons_in_r²SCAN": {"net_spin_μB": 1, "moments_in_the_atoms'_spheres_μB": {"N#1": 0.18, "C#5": 0.46}, "least_gap_within_one_spin_at_the_k_point_eV": 2.65, "energies_of_other_net_spins_above_it_unrelaxed_eV": {"3 μB": 5.12}}, "top_of_the_host's_phonon_bands_in_r²SCAN": "1349 cm⁻¹, from the force constants of a perfect cell of 216 sites.", "local_modes": "In r²SCAN none was found about N#1, whose motion is shared among the host's own modes, or only weakly localised.", "light_atoms_in_r²SCAN": [{"atom": "N#1", "neighbours_Å": {"C#2": 1.469, "C#3": 1.474, "C#4": 1.476}, "principal_axes": [{"axis": "0.81 -0.39 -0.43", "force_constant_eV/Å²": 46.3, "own_wavenumber_cm⁻¹": 948, "quartiles_cm⁻¹": [670, 940, 1140]}, {"axis": "0.01 -0.72 0.69", "force_constant_eV/Å²": 44.8, "own_wavenumber_cm⁻¹": 933, "quartiles_cm⁻¹": [670, 940, 1130]}, {"axis": "0.58 0.57 0.58", "force_constant_eV/Å²": 28.9, "own_wavenumber_cm⁻¹": 749, "quartiles_cm⁻¹": [590, 680, 850]}]}], "own_wavenumber_of_N#1_along_its_stiffest_axis": {"by_method_cm⁻¹": {"r²SCAN": 948, "HSE06": 974, "PBEsol": 938, "RPBE": 939}, "methods'_range_as_%_of_their_mean": 3.7}, "bonds_by_method_Å": {"mean from N#1 to C#2, C#3 and C#4": {"r²SCAN": 1.473, "HSE06": 1.47, "PBEsol": 1.474, "RPBE": 1.476}}, "host_crystal": {"primitive_cell_Å": ["0.0000 1.7799 -1.7799", "-1.7799 -1.7799 0.0000", "0.0000 1.7799 1.7799"], "supercell_matrices": {"96 sites": [[2, 4, 4], [0, 4, 1], [-2, 0, 3]]}}, "run_times": ["r²SCAN relaxation, force constants and local modes, in VASP, in the small cell (96 atoms): 1,239 s on 16 vCPUs (AMD EPYC).", "HSE06 relaxation and displacements, in VASP, in the small cell (96 atoms): 710 s on 32 vCPUs (AMD EPYC).", "PBEsol relaxation and displacements, in VASP, in the small cell (96 atoms): 251 s on 16 vCPUs (AMD EPYC).", "RPBE relaxation and displacements, in VASP, in the small cell (96 atoms): 436 s on 16 vCPUs (AMD EPYC).", "r²SCAN single point at another spin, in VASP, in the small cell (96 atoms): 98 s on 16 vCPUs (AMD EPYC)."]}